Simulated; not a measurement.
{"material": "I4/mmm Ca₄Sb₂O(001) on F-43m GaN(110)", "family": "junctions of semiconductors and insulators", "design": {"substrate": "GaN F-43m", "film": "Ca4Sb2O", "fit": 1}, "method": "One abrupt interface between two stoichiometric slabs in vacuum, at 0 K, with the film strained to the substrate. Indices are on the axes of each space group's standard setting. Each crystal was relaxed beforehand in r²SCAN+rVV10 in VASP. The learned potential PET-MAD ranked its faces and endings, and with D3 chose the arrangement, and but for magnetic metals and some other magnets set the film's thinning and inner displacements and each slab's far face, which DFT holds as they are. r²SCAN+rVV10 in our DFT code (PAW, 480 eV, dipole correction) relaxed up to 6 Å on each side of the interface, and the same atoms of each slab alone, for up to three pairs of endings. The values are those of the pair with the highest work of separation less the cost of its two cuts, which is the potential's less what the bare slabs gain in DFT. Band edges are those of the unstrained bulk crystals in HSE06, plus any spin–orbit shift from r²SCAN in VASP, lined up by the atoms' potentials in each slab's middle, and followed to the interface along any field there.", "check_against_measurements": {"summary": "The valence offsets were compared with published measurements on 103 pairs, whatever face was measured, and the conduction offsets on 40, many of them derived from measured gaps. They were 0.91 and 0.93 eV off (root mean square). Half of the valence offsets were within 0.38 eV, but 19 missed by over 1 eV, and the worst by 3.9 eV. Sorted afterwards, those with a face that is said to be made neutral by a partly filled plane, or with a warning of a field, did no better than predicting no change, and those with a gap of over 6 eV were about 1.2 eV off. The work and the dipole are unchecked. About a fifth of the library was added after this comparison: most of its magnets, ordered alloys and semimetals, every crystal of over 24 atoms, and those with Pr, Nd or a noble gas.", "properties": {"valence offset": {"bar": "missed, with a mean error in a change of 0.92 eV, against a bar of 0.35 and 1.76 for predicting no change", "least_change_taken_as_resolved": "0.95 eV"}, "conduction offset": {"bar": "missed, with a mean error in a change of 0.70 eV, against a bar of 0.35 and 1.42 for predicting no change", "least_change_taken_as_resolved": "0.95 eV"}}}, "known_limit": "Our DFT code often warns that a k-mesh, which is shifted off Γ, lacks the crystal's symmetry. For 107 bulk crystals with that warning, the HSE06 gaps were within 0.1 eV of VASP's. Its effect on the slabs is untested.", "warnings": ["Nothing tests how far the two crystals would react in time, or whether this interface could be grown. Other faces, endings or oxygen contents can give very different values."], "substrate": {"formula": "GaN", "space_group": "F-43m", "lattice_lengths_A": [4.497, 4.497, 4.497], "face": "(110)", "cells_in_the_ending": 1, "outer_planes_before_relaxing": "GaN, GaN at 1.6 Å", "on_the_relaxed_bare_face": "each element's outermost atom lies at a depth of 0.0 Å for N and 0.2 Å for Ga", "hse06_gap_eV": 3.0, "r2scan_rvv10_gap_without_spin_orbit_coupling_eV": 2.14, "spin_orbit_coupling_included": true, "bare_ionisation_energy_eV": 6.67, "bare_electron_affinity_eV": 3.66}, "film": {"formula": "Ca4Sb2O", "space_group": "I4/mmm", "lattice_lengths_A": [4.679, 4.679, 16.253], "face": "(001)", "cells_in_the_ending": 1, "outer_planes_before_relaxing": "Ca, Sb at 0.4 Å, Ca₂O at 2.7 Å", "on_the_relaxed_bare_face": "each element's outermost atom lies at a depth of 0.0 Å for Ca, 0.2 Å for Sb and 2.5 Å for O", "note": "The lattice lengths are the unstrained crystal's, and the bare levels the strained film's.", "hse06_gap_eV": 1.36, "r2scan_rvv10_gap_without_spin_orbit_coupling_eV": 1.24, "spin_orbit_coupling_included": true, "bare_ionisation_energy_eV": 3.98, "bare_electron_affinity_eV": 2.61}, "fit": "2 cells of Ca₄Sb₂O(001) on 3 of GaN(110), with [010] along [001], in 42.9 Å² and 114 atoms; the film is strained by +1.9% and −3.9% in the plane and +0.8% along its normal", "values": {"valence_offset_eV": 1.91, "conduction_offset_eV": 0.27, "work_of_separation_J_per_m2": 1.6, "shortest_distance_across_A": 2.3, "interface_dipole_eV": -0.78, "alignment": "staggered (type II), with the lower conduction edge in GaN and the higher valence edge in Ca₄Sb₂O"}, "standard_errors": {}, "definitions": {"valence_offset_eV": "The film's valence edge less the substrate's.", "conduction_offset_eV": "The film's conduction edge less the substrate's.", "work_of_separation_J_per_m2": "The energy to part the interface into two relaxed slabs, with the film still strained.", "shortest_distance_across_A": "The shortest distance between an atom of the substrate and one of the film.", "interface_dipole_eV": "How far joining raises the film's levels against the substrate's, from where a common vacuum level puts them."}, "search": ["the learned potential PET-MAD, with D3's dispersion, relaxed 32 placings, and has a work of separation of 1.68 J/m² for this one", "GaN ends, before relaxing and in one cell of its face, in GaN, GaN at 1.6 Å", "Ca₄Sb₂O ends, before relaxing and in one cell of its face, in Ca, Sb at 0.4 Å, Ca₂O at 2.7 Å"], "other_endings": [], "bonding": "shortest distance across 2.30 Å (Ca–N, the film's atom first); contacts within 1.17 times their covalent radii and 0.7 Å of both atoms' shortest: Ca–N 7.0 per nm² at 2.30–2.49 Å, Sb–Ga 4.7 per nm² at 2.78 Å, Ca–Ga 2.3 per nm² at 2.83 Å", "structure": {"cell_A": [[0.0, 4.497, 0.0], [-9.539, 0.0, 0.0], [0.0, 0.0, 56.0]], "symbols": "Ga N Ga N Ga N Ga N Ga N Ga N Ga N Ga N Ga N Ga N Ga N Ga N Ga N Ga N Ga N Ga N Ga N Ga N Ga N Ga N Ga N Ga N Ga N Ga N Ga N Ga N Ga N Ga N Ga N Ga N Ga N Ga N Ga N Ga N Ga N Ga N Ca Sb Ca Ca O Sb Ca Ca Sb Ca Ca O Sb Ca Ca Sb Ca Ca O Sb Ca Ca Sb Ca Ca O Sb Ca Ca Sb Ca Ca O Sb Ca Ca Sb Ca Ca O Sb Ca", "substrate_atoms": 72, "positions_from_the_learned_potential_A": [[-4.77, 2.47, 7.59], [-3.18, 3.36, 7.36], [-6.36, 0.02, 8.92], [-4.77, 1.12, 8.96], [-4.77, 2.26, 10.57], [-6.36, 3.38, 10.54], [-6.36, 0.0, 12.13], [-4.77, 1.12, 12.13], [-4.77, 2.25, 13.72], [-6.36, 3.37, 13.72], [-3.18, 0.0, 15.31], [-4.77, 1.12, 15.31], [-4.77, 2.25, 16.9], [-3.18, 3.37, 16.9], [-6.36, 0.0, 18.49], [-4.77, 1.12, 18.49], [-4.75, 2.25, 20.06], [-6.36, 3.35, 20.04], [-6.36, 0.02, 21.54], [-4.76, 1.12, 21.64], [-4.73, 2.26, 23.23], [-6.36, 3.3, 23.1], [-6.36, 0.16, 24.35], [-4.86, 1.15, 24.8], [-1.59, 2.47, 7.59], [-9.54, 3.36, 7.36], [-3.18, 0.02, 8.92], [-1.59, 1.12, 8.96], [-1.59, 2.26, 10.57], [-3.18, 3.38, 10.54], [-3.18, 0.0, 12.13], [-1.59, 1.12, 12.13], [-1.59, 2.25, 13.72], [-3.18, 3.37, 13.72], [-0.0, 0.0, 15.31], [-1.59, 1.12, 15.31], [-1.59, 2.25, 16.9], [-0.0, 3.37, 16.9], [-3.18, 0.0, 18.49], [-1.59, 1.12, 18.49], [-1.59, 2.24, 20.1], [-3.17, 3.38, 20.1], [-3.16, 0.0, 21.7], [-1.59, 1.15, 21.72], [-1.59, 2.25, 23.36], [-3.18, 3.39, 23.33], [-3.26, 0.09, 24.9], [-1.59, 1.09, 24.91], [-7.95, 2.47, 7.59], [-6.36, 3.36, 7.36], [-9.54, 0.02, 8.92], [-7.95, 1.12, 8.96], [-7.95, 2.26, 10.57], [-9.54, 3.38, 10.54], [0.0, 0.0, 12.13], [-7.95, 1.12, 12.13], [-7.95, 2.25, 13.72], [0.0, 3.37, 13.72], [-6.36, 0.0, 15.31], [-7.95, 1.12, 15.31], [-7.95, 2.25, 16.9], [-6.36, 3.37, 16.9], [0.0, 0.0, 18.49], [-7.95, 1.12, 18.49], [-7.97, 2.25, 20.06], [-0.01, 3.38, 20.1], [-0.02, 0.0, 21.7], [-7.96, 1.12, 21.64], [-7.99, 2.26, 23.23], [-0.0, 3.39, 23.33], [-9.47, 0.09, 24.89], [-7.86, 1.15, 24.8], [-1.59, 1.65, 48.64], [-8.75, 3.9, 48.39], [-6.36, 3.89, 46.07], [-8.74, 1.65, 46.09], [-6.36, 1.65, 46.15], [-8.74, 3.9, 43.79], [-6.36, 1.65, 43.35], [-8.74, 3.9, 40.61], [-6.36, 1.65, 40.17], [-8.74, 1.65, 37.89], [-6.36, 3.9, 37.89], [-8.74, 3.9, 37.89], [-6.36, 1.65, 35.6], [-8.75, 3.9, 35.17], [-1.59, 1.65, 32.42], [-8.74, 3.9, 31.99], [-1.59, 3.89, 29.79], [-8.73, 1.64, 29.76], [-1.59, 1.64, 29.85], [-8.78, 3.86, 27.48], [-6.36, 1.76, 26.66], [-6.36, 1.65, 48.64], [-3.98, 3.9, 48.39], [-1.59, 3.89, 46.07], [-3.97, 1.65, 46.09], [-1.59, 1.65, 46.15], [-3.97, 3.9, 43.79], [-1.59, 1.65, 43.35], [-3.98, 3.9, 40.61], [-1.59, 1.65, 40.17], [-3.97, 1.65, 37.89], [-1.59, 3.9, 37.89], [-3.98, 3.9, 37.89], [-1.59, 1.65, 35.6], [-3.98, 3.9, 35.17], [-6.36, 1.65, 32.42], [-3.98, 3.9, 31.99], [-6.36, 3.91, 29.69], [-3.99, 1.64, 29.76], [-6.36, 1.66, 29.93], [-3.94, 3.86, 27.48], [-1.59, 1.7, 27.12]], "relaxed_positions_A": [[-4.77, 2.47, 7.59], [-3.18, 3.36, 7.36], [-6.36, 0.02, 8.92], [-4.77, 1.12, 8.96], [-4.77, 2.26, 10.57], [-6.36, 3.38, 10.54], [-6.36, 0.0, 12.13], [-4.77, 1.12, 12.13], [-4.77, 2.25, 13.72], [-6.36, 3.37, 13.72], [-3.18, 0.0, 15.31], [-4.77, 1.12, 15.31], [-4.77, 2.25, 16.9], [-3.18, 3.37, 16.9], [-6.36, 0.0, 18.49], [-4.77, 1.12, 18.49], [-4.75, 2.25, 20.07], [-6.36, 3.35, 20.04], [-6.36, 0.02, 21.55], [-4.76, 1.12, 21.64], [-4.74, 2.26, 23.24], [-6.36, 3.31, 23.1], [-6.36, 0.15, 24.36], [-4.86, 1.15, 24.8], [-1.59, 2.47, 7.59], [-9.54, 3.36, 7.36], [-3.18, 0.02, 8.92], [-1.59, 1.12, 8.96], [-1.59, 2.26, 10.57], [-3.18, 3.38, 10.54], [-3.18, 0.0, 12.13], [-1.59, 1.12, 12.13], [-1.59, 2.25, 13.72], [-3.18, 3.37, 13.72], [0.0, 0.0, 15.31], [-1.59, 1.12, 15.31], [-1.59, 2.25, 16.9], [0.0, 3.37, 16.9], [-3.18, 0.0, 18.49], [-1.59, 1.12, 18.49], [-1.59, 2.24, 20.1], [-3.17, 3.38, 20.1], [-3.16, 0.0, 21.71], [-1.59, 1.15, 21.72], [-1.59, 2.25, 23.37], [-3.18, 3.39, 23.33], [-3.26, 0.1, 24.91], [-1.59, 1.09, 24.92], [-7.95, 2.47, 7.59], [-6.36, 3.36, 7.36], [-9.54, 0.02, 8.92], [-7.95, 1.12, 8.96], [-7.95, 2.26, 10.57], [-9.54, 3.38, 10.54], [0.0, 0.0, 12.13], [-7.95, 1.12, 12.13], [-7.95, 2.25, 13.72], [0.0, 3.37, 13.72], [-6.36, 0.0, 15.31], [-7.95, 1.12, 15.31], [-7.95, 2.25, 16.9], [-6.36, 3.37, 16.9], [0.0, 0.0, 18.49], [-7.95, 1.12, 18.49], [-7.97, 2.25, 20.07], [-0.01, 3.38, 20.1], [-0.02, 0.0, 21.71], [-7.96, 1.12, 21.64], [-7.98, 2.26, 23.24], [-0.0, 3.39, 23.33], [-9.46, 0.1, 24.91], [-7.86, 1.15, 24.8], [-1.59, 1.63, 48.67], [-8.75, 3.88, 48.42], [-6.36, 3.88, 46.1], [-8.74, 1.63, 46.12], [-6.36, 1.63, 46.18], [-8.74, 3.88, 43.82], [-6.36, 1.63, 43.38], [-8.75, 3.88, 40.63], [-6.36, 1.63, 40.2], [-8.74, 1.63, 37.91], [-6.36, 3.88, 37.92], [-8.74, 3.88, 37.92], [-6.36, 1.63, 35.63], [-8.75, 3.88, 35.19], [-1.59, 1.63, 32.45], [-8.74, 3.88, 32.01], [-1.59, 3.88, 29.83], [-8.73, 1.63, 29.79], [-1.59, 1.63, 29.87], [-8.8, 3.85, 27.5], [-6.36, 1.73, 26.71], [-6.36, 1.63, 48.67], [-3.98, 3.88, 48.42], [-1.59, 3.88, 46.1], [-3.97, 1.63, 46.12], [-1.59, 1.63, 46.18], [-3.98, 3.88, 43.82], [-1.59, 1.63, 43.38], [-3.98, 3.88, 40.63], [-1.59, 1.63, 40.2], [-3.98, 1.63, 37.91], [-1.59, 3.88, 37.92], [-3.98, 3.88, 37.92], [-1.59, 1.63, 35.63], [-3.98, 3.88, 35.19], [-6.36, 1.63, 32.45], [-3.98, 3.88, 32.01], [-6.36, 3.89, 29.7], [-3.99, 1.63, 29.79], [-6.36, 1.65, 29.92], [-3.92, 3.85, 27.5], [-1.59, 1.66, 27.15]], "largest_force_eV_per_A": 0.059}, "run_times": ["structure search with the learned potential PET-MAD and D3 (114 atoms): 168 s on 16 vCPUs (AMD EPYC).", "r²SCAN+rVV10 potentials and edges of a bulk crystal in our DFT code, 2 runs (2 to 7 atoms): 6 to 9 s each on 16 vCPUs (AMD EPYC).", "HSE06 band edges of a bulk crystal in our DFT code, 2 runs (2 to 7 atoms): 4 to 9 s each on 16 vCPUs (AMD EPYC).", "r²SCAN+rVV10 relaxation of a slab in our DFT code, 3 runs (42 to 114 atoms): 27 to 234 s each on 16 vCPUs (AMD EPYC).", "r²SCAN+rVV10 single point of a slab in our DFT code, 3 runs (42 to 114 atoms): 27 to 105 s each on 16 vCPUs (AMD EPYC, Intel Xeon)."]}